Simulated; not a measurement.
{"material": "amorphous Ge₃₂Sb₂₀S₄₈", "family": "chalcogenide glasses", "design": {"Ge": 32, "As": 0, "Sb": 20, "Si": 0, "Ga": 0, "chalcogens": {"S": 100}}, "nominal_atomic_percent": {"Ge": 32, "Sb": 20, "S": 48.0}, "method": "One small cell of this glass, which a learned potential quenched from the melt. r²SCAN-D3 in the DFT code relaxed the atoms without spin, in a cell whose volume the potential had set, and HSE06 was run on the result. A gap lies between a cell's highest filled and lowest empty levels at Γ. The gap without tail states leaves about four orbitals per hundred atoms out of each band. The formation energy is from the elements' crystals, with no correction. The quench is many orders of magnitude faster than any real melt's, and the glass has no hydrogen or pores, so a deposited film may be denser or lighter. This composition may crystallise or unmix when it is really melted. In tests r²SCAN-D3 lowered the potential's resting cells by 20 to 75 meV/atom, so the potential's structures are approximate.", "check_against_measurements": "None of these values has been checked against measurements.", "atoms_in_the_cell": {"Ge": 26, "S": 38, "Sb": 16}, "shows_crystalline_order": false, "formation_energy_ev_per_atom": -0.142, "r2scan_gap_ev": 0.812, "r2scan_gap_without_tail_states_ev": 1.579, "hse06_gap_ev": 1.089, "hse06_gap_without_tail_states_ev": 1.948, "relaxation": {"converged": true, "steps": 15, "energy_change_ev": -2.455, "largest_force_left_ev_per_angstrom": 0.04}, "structure_from_the_learned_potential": {"cubic_cell_side_angstrom": 12.89, "positions_angstrom": {"Ge": [[2.67, 3.582, 5.322], [0.258, 7.027, 2.409], [1.409, 8.082, 10.397], [12.017, 2.905, 2.901], [0.169, 4.232, 1.012], [9.648, 11.27, 9.276], [1.259, 4.001, 11.658], [7.254, 0.269, 2.309], [10.654, 9.1, 10.295], [1.32, 12.786, 1.983], [4.345, 5.737, 8.412], [0.273, 0.29, 7.411], [2.377, 2.928, 7.747], [11.207, 6.671, 11.364], [9.183, 3.642, 4.833], [1.958, 9.146, 2.307], [3.893, 2.864, 10.763], [3.793, 1.917, 3.752], [5.812, 12.786, 8.553], [0.159, 12.001, 9.693], [4.541, 10.027, 11.003], [0.231, 3.918, 4.927], [3.132, 10.839, 8.141], [12.093, 2.525, 6.763], [12.756, 5.199, 10.04], [8.664, 10.111, 3.538]], "S": [[3.997, 12.06, 10.127], [10.98, 12.852, 10.14], [3.812, 5.564, 5.872], [9.416, 5.782, 5.479], [11.617, 6.1, 0.801], [6.06, 7.246, 12.293], [8.413, 12.308, 4.041], [7.553, 11.846, 9.957], [6.675, 6.051, 8.242], [9.553, 11.483, 7.018], [5.287, 10.933, 7.267], [2.322, 11.316, 3.425], [4.639, 3.156, 8.627], [1.068, 6.487, 8.687], [7.199, 9.062, 4.849], [6.986, 3.242, 5.054], [3.556, 8.693, 9.396], [0.075, 11.552, 5.887], [7.575, 6.233, 2.433], [1.793, 5.375, 2.1], [5.409, 11.889, 2.027], [3.359, 4.87, 11.631], [8.406, 2.388, 9.883], [1.845, 1.931, 10.909], [11.71, 3.523, 8.871], [12.728, 9.694, 9.241], [9.959, 2.054, 6.197], [3.533, 8.063, 3.558], [10.932, 12.365, 0.929], [2.456, 1.834, 1.918], [10.79, 9.584, 3.921], [9.788, 3.366, 2.69], [9.227, 5.608, 11.199], [2.499, 0.709, 7.155], [8.376, 9.567, 1.381], [3.126, 9.769, 12.822], [5.366, 1.763, 12.009], [9.758, 7.839, 8.466]], "Sb": [[11.244, 9.84, 6.395], [6.188, 2.755, 2.755], [12.659, 6.539, 5.041], [1.407, 11.55, 12.38], [6.567, 3.754, 12.783], [7.112, 9.187, 11.128], [2.404, 7.652, 5.697], [11.83, 0.219, 3.205], [7.097, 6.467, 4.832], [4.517, 12.202, 4.276], [8.592, 12.698, 0.005], [9.158, 2.588, 12.2], [9.221, 4.512, 8.96], [6.301, 8.192, 1.68], [7.366, 8.432, 8.291], [11.937, 10.094, 0.222]]}}, "structure_relaxed_by_dft": {"cubic_cell_side_angstrom": 12.89, "positions_angstrom": {"Ge": [[2.908, 3.454, 5.719], [0.538, 6.96, 2.792], [1.261, 8.357, 10.291], [12.347, 2.531, 3.23], [0.391, 4.149, 1.463], [9.338, 11.323, 9.01], [1.22, 4.071, 11.976], [7.491, 12.858, 1.81], [10.379, 9.196, 10.015], [1.532, 12.518, 2.098], [4.235, 5.627, 8.866], [0.125, 0.314, 7.423], [2.347, 2.735, 8.02], [11.231, 7.051, 11.843], [9.283, 3.605, 4.886], [2.344, 8.794, 2.217], [3.846, 2.895, 11.154], [3.968, 1.549, 4.003], [5.696, 12.761, 8.05], [12.709, 12.185, 9.812], [4.44, 10.133, 10.592], [0.453, 3.903, 5.181], [2.946, 10.982, 7.66], [12.145, 2.733, 7.097], [12.659, 5.422, 10.428], [8.659, 9.872, 3.317]], "S": [[3.894, 12.17, 9.678], [10.551, 0.197, 9.673], [3.846, 5.554, 6.323], [9.416, 5.796, 5.293], [11.807, 5.923, 1.438], [6.063, 7.332, 12.057], [8.247, 12.053, 3.8], [7.282, 11.965, 9.683], [6.599, 5.909, 8.753], [9.142, 11.25, 6.771], [5.075, 10.841, 6.821], [2.448, 11.057, 3.574], [4.512, 3.065, 8.978], [0.972, 6.503, 8.889], [7.206, 8.846, 4.656], [7.063, 3.183, 4.876], [3.344, 8.711, 9.209], [12.502, 12.025, 5.525], [7.432, 6.106, 2.217], [2.102, 5.325, 2.35], [5.498, 11.849, 1.421], [3.359, 4.894, 12.01], [8.107, 2.831, 10.077], [1.791, 2.019, 11.173], [11.672, 3.643, 9.337], [12.445, 9.926, 9.004], [9.935, 2.353, 6.608], [3.649, 7.846, 3.821], [11.495, 0.306, 0.21], [2.517, 1.674, 2.292], [10.763, 9.417, 3.774], [10.071, 3.048, 2.919], [9.313, 5.866, 11.328], [2.359, 0.654, 6.904], [8.387, 9.452, 1.144], [3.352, 9.847, 12.535], [5.411, 1.796, 12.222], [9.614, 7.922, 8.164]], "Sb": [[11.152, 9.95, 6.213], [6.316, 2.274, 2.72], [12.75, 6.504, 5.34], [1.751, 11.738, 12.427], [6.534, 3.841, 0.309], [6.98, 9.372, 10.925], [2.459, 7.575, 5.959], [11.813, 12.602, 2.811], [7.079, 6.343, 4.641], [4.893, 11.653, 3.843], [9.06, 0.004, 12.359], [9.135, 2.917, 12.295], [9.235, 4.773, 9.091], [6.26, 8.164, 1.446], [7.15, 8.25, 8.159], [11.995, 10.711, 0.162]]}}, "run_times": ["a learned potential's quench at 0.5 K/ps in LAMMPS, 4 melts to a run, 4 runs (400 atoms): 4,886 to 8,945 s each on 4 vCPUs (AMD EPYC, Intel Xeon).", "a learned potential's quench of 6 small cells in LAMMPS (81 atoms): 319 s on 4 vCPUs (AMD EPYC).", "r²SCAN-D3 relaxation, 6 runs (79 to 81 atoms): 89 to 298 s each on 16 vCPUs (AMD EPYC, Intel Xeon).", "r²SCAN-D3 single point, 6 runs (79 to 81 atoms): 9 to 14 s each on 16 vCPUs (AMD EPYC).", "HSE06 single point, 6 runs (79 to 81 atoms): 21 to 55 s each on 16 vCPUs (AMD EPYC, Intel Xeon)."]}